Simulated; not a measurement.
{"property": "wetting of a surface by a metal: the energies of its first pseudomorphic layers", "metal": "Hf", "substrate": "V(100)", "series": ["Whole layers on V(100), by the metal", "Whole layers of Hf, by the substrate"], "slab": "The slab was cut from the bulk crystal, and its lowest 2 atoms are held. Its cell has 10 atoms.", "method": "Plane-wave PAW DFT, with a dipole correction, a 16×16 k-mesh shifted off Γ and 0.15 eV of Gaussian smearing, from which the energies are extrapolated to none. r²SCAN+rVV10 (cutoff 450 eV) chose the structures. PBEsol (420 eV), rev-vdW-DF2 (420 eV) and RPBE (420 eV) relaxed those again wherever they give a value, with no wider search. Each of these has its own lattice constant. In the DFT code each final energy had a search for lower electronic states with collinear spins, which doesn't try every magnetic order. There is no spin–orbit, zero-point or thermal term, and no vibrations were calculated. The free atom is in each method's lowest state, which needn't be the real atom's.", "search": "Each layer has one atom in the face's smallest cell. It was relaxed from each deep hollow of the best stack so far. Each method then relaxed the best again from a shifted start with no symmetry, while the other places may be saddles. The buried layer began as the first, with its atom and the substrate's top one swapped. The face's smallest cell allows nothing with a longer period, such as a slightly denser or looser layer, a dislocation, a ripple, or an alloy or antiferromagnetic order within a layer, any of which could lie lower. The clean face is unreconstructed too, which favours wetting where the real one reconstructs.", "definitions": "A layer's energy is the best stack's with it less the best without it, for each atom, over the unstrained bulk metal. If the first is negative, a whole layer is lower than large islands on this bare surface, so the metal wets it in equilibrium. If it's positive, this pseudomorphic layer alone doesn't wet.", "known_errors": "This method missed our own mark against measurements. In r²SCAN+rVV10 the first layer's sign gave the observed growth in 29 of 35 pairs, and wrongly said 'wets' in 1 and 'does not wet' in 5, while guessing that metals alone are wetted gets 29. Most of the latter misses are cobalt's. Real growth needn't be in equilibrium, and no nitride or carbide was among those pairs. On twelve of their own faces, metals' layers, which should be zero, were within 0.04 eV of it (about 1% of their cohesive energies). The smallest cell can hold a layer that isn't stable. Growing a stack layer by layer can miss a lower one. ", "doubts": ["Some of these results are doubtful; see the notes after them."], "layers'_energies_over_the_bulk_metal_eV": {"layer 1": {"r²SCAN+rVV10": -0.28, "PBEsol": -0.33, "rev-vdW-DF2": -0.31, "RPBE": -0.23}, "layer 2": {"r²SCAN+rVV10": 0.31, "PBEsol": 0.3, "rev-vdW-DF2": 0.29, "RPBE": 0.31}, "layer 3": {"r²SCAN+rVV10": 0.02, "PBEsol": -0.03, "rev-vdW-DF2": -0.03, "RPBE": 0.0}}, "agreement_on_the_sign": {"layer 1": "all 4 methods agree", "layer 2": "all 4 methods agree", "layer 3": "too close to tell, as a value is within 0.04 eV of zero"}, "first_layer's_change_of_the_surface_energy_J_per_m2": {"r²SCAN+rVV10": -0.51, "PBEsol": -0.6, "rev-vdW-DF2": -0.55, "RPBE": -0.41}, "first_layer's_binding_against_free_atoms_eV": {"r²SCAN+rVV10": 6.97, "PBEsol": 7.39, "rev-vdW-DF2": 6.79, "RPBE": 6.13}, "first_layer_buried_under_the_substrate's_top_layer_over_lying_on_it_eV": {"r²SCAN+rVV10": 0.75, "PBEsol": 1.12, "rev-vdW-DF2": 1.06, "RPBE": 0.92}, "free_atom's_unpaired_electrons": {"r²SCAN+rVV10": 2.0, "PBEsol": 2.0, "rev-vdW-DF2": 2.0, "RPBE": 2.0}, "bulk_metal_cohesive_energy_eV": {"r²SCAN+rVV10": 6.69, "PBEsol": 7.06, "rev-vdW-DF2": 6.48, "RPBE": 5.89}, "in_r²SCAN+rVV10": {"surface_cell_ang": [[2.975, 0.0], [0.0, 2.975]], "bulk_metal": "hcp, with a = 3.186 Å and c = 5.025 Å", "principal_strains_of_the_layers_percent": {"against fcc (100) at the same volume per atom": [-5.5, -5.5]}, "clean_slab": {"work_function_eV": 3.85}, "with 1 layer": {"neighbours_beneath_from_the_first_layer_up": ["4 V at 2.76 Å, and straight above V at a depth of 3.24 Å"], "bader_charges_from_the_first_layer_up_e": [0.06], "Hirshfeld_moments_from_the_first_layer_up_muB": [-0.5], "top_layer's_d_band_centre_within_-10_to_8_eV_of_the_Fermi_level_eV": 1.69, "work_function_eV": 4.22, "atoms_ang": ["V 0.000 0.000 2.000", "V 1.488 1.488 3.488", "V -0.001 0.000 4.961", "V 1.485 1.488 6.474", "V -0.007 0.000 7.953", "V 1.476 1.488 9.438", "V -0.016 0.000 10.924", "V 1.470 1.488 12.426", "V -0.017 0.000 13.911", "V 1.471 1.488 15.362", "Hf 2.959 2.975 17.153"]}, "with 2 layers": {"neighbours_beneath_from_the_first_layer_up": ["4 V at 2.92 Å, and straight above V at a depth of 3.44 Å", "4 Hf at 3.03 Å, and straight above V at a depth of 4.20 Å"], "Hirshfeld_moments_from_the_first_layer_up_muB": [0.2, 0.56], "top_layer's_d_band_centre_within_-10_to_8_eV_of_the_Fermi_level_eV": 1.7, "work_function_eV": 4.3, "atoms_ang": ["V 0.000 0.000 2.000", "V 1.488 1.488 3.488", "V 0.000 0.000 4.963", "V 1.488 1.488 6.472", "V 0.002 0.000 7.948", "V 1.491 1.488 9.438", "V 0.005 0.000 10.918", "V 1.494 1.488 12.419", "V 0.005 0.000 13.909", "V 1.491 1.488 15.322", "Hf 2.978 2.975 17.348", "Hf 4.466 4.463 19.523"]}, "with 3 layers": {"neighbours_beneath_from_the_first_layer_up": ["4 V at 2.85 Å, and straight above V at a depth of 3.35 Å", "4 Hf at 3.46 Å, and straight above V at a depth of 4.68 Å", "4 Hf at 2.99 Å, and straight above Hf at a depth of 4.88 Å"], "Hirshfeld_moments_from_the_first_layer_up_muB": [0.04, 0.07, -0.43], "top_layer's_d_band_centre_within_-10_to_8_eV_of_the_Fermi_level_eV": 1.73, "work_function_eV": 4.24, "atoms_ang": ["V 0.000 0.000 2.000", "V 1.488 1.488 3.488", "V 0.000 0.000 4.962", "V 1.487 1.488 6.475", "V -0.001 0.000 7.954", "V 1.486 1.488 9.441", "V -0.003 0.000 10.923", "V 1.484 1.488 12.438", "V -0.005 0.000 13.913", "V 1.481 1.488 15.334", "Hf 2.968 2.975 17.262", "Hf 4.456 4.463 20.015", "Hf 5.944 5.950 22.140"]}, "with the buried layer": {"top_atoms_ang": ["V 1.479 1.488 12.416", "V -0.008 0.000 13.841", "Hf 1.480 1.488 15.811", "V 2.967 2.975 17.819"]}}, "notes_on_the_results": {"doubts": ["The clean slab is magnetic in r²SCAN+rVV10 and RPBE, which may be an artefact, and the energies there include whatever of that magnetism the metal quenches."]}, "run_times": ["r²SCAN+rVV10 relaxation of a bulk metal in the DFT code, 2 runs (1 to 2 atoms): 10 to 16 s each on 8 vCPUs (AMD EPYC).", "r²SCAN+rVV10 relaxation of a clean slab (10 atoms): 377 s on 16 vCPUs (AMD EPYC).", "r²SCAN+rVV10 relaxation of whole layers, with the search for lower states, in the DFT code, 4 runs (11 to 13 atoms): 467 to 1,165 s each on 8 vCPUs (AMD EPYC).", "r²SCAN+rVV10 relaxation of whole layers from a shifted start, with no symmetry, in the DFT code, 8 runs (11 to 13 atoms): 239 to 484 s each on 8 vCPUs (AMD EPYC).", "PBEsol relaxation of a bulk metal in the DFT code, 2 runs (1 to 2 atoms): 10 to 11 s each on 8 vCPUs (AMD EPYC).", "PBEsol relaxation of a clean slab (10 atoms): 21 s on 16 vCPUs (AMD EPYC).", "PBEsol relaxation of whole layers, with the search for lower states, in the DFT code, 5 runs (11 to 13 atoms): 358 to 871 s each on 8 vCPUs (AMD EPYC).", "PBEsol relaxation of whole layers from a shifted start, with no symmetry, in the DFT code, 4 runs (11 to 13 atoms): 83 to 265 s each on 8 vCPUs (AMD EPYC).", "rev-vdW-DF2 relaxation of a bulk metal in the DFT code, 2 runs (1 to 2 atoms): 11 to 12 s each on 8 vCPUs (AMD EPYC).", "rev-vdW-DF2 relaxation of a clean slab (10 atoms): 24 s on 16 vCPUs (AMD EPYC).", "rev-vdW-DF2 relaxation of whole layers, with the search for lower states, in the DFT code, 5 runs (11 to 13 atoms): 222 to 730 s each on 8 vCPUs (AMD EPYC).", "rev-vdW-DF2 relaxation of whole layers from a shifted start, with no symmetry, in the DFT code, 4 runs (11 to 13 atoms): 84 to 486 s each on 8 vCPUs (AMD EPYC).", "RPBE relaxation of a bulk metal in the DFT code, 2 runs (1 to 2 atoms): 10 to 22 s each on 8 vCPUs (AMD EPYC).", "RPBE relaxation of a clean slab (10 atoms): 34 s on 16 vCPUs (AMD EPYC).", "RPBE relaxation of whole layers, with the search for lower states, in the DFT code, 4 runs (11 to 13 atoms): 305 to 489 s each on 8 vCPUs (AMD EPYC).", "RPBE relaxation of whole layers from a shifted start, with no symmetry, in the DFT code, 4 runs (11 to 13 atoms): 189 to 308 s each on 8 vCPUs (AMD EPYC).", "r²SCAN+rVV10 single point of a clean slab, with the search for lower states, in the DFT code (10 atoms): 123 s on 16 vCPUs (AMD EPYC).", "r²SCAN+rVV10 states of a free atom in the DFT code (1 atoms): 61 s on 8 vCPUs (AMD EPYC).", "PBEsol single point of a clean slab, with the search for lower states, in the DFT code (10 atoms): 49 s on 16 vCPUs (AMD EPYC).", "PBEsol states of a free atom in the DFT code (1 atoms): 22 s on 8 vCPUs (AMD EPYC).", "rev-vdW-DF2 single point of a clean slab, with the search for lower states, in the DFT code (10 atoms): 58 s on 16 vCPUs (AMD EPYC).", "rev-vdW-DF2 states of a free atom in the DFT code (1 atoms): 70 s on 8 vCPUs (Intel Xeon).", "RPBE single point of a clean slab, with the search for lower states, in the DFT code (10 atoms): 94 s on 16 vCPUs (AMD EPYC).", "RPBE states of a free atom in the DFT code (1 atoms): 27 s on 8 vCPUs (AMD EPYC)."]}